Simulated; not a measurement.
{"formula": "Mo4MnSiB2", "space_group": "I4/mcm", "property": "orbital make-up of the electronic states", "method": {"name": "r²SCAN, with Löwdin's projections of the states", "program": "our DFT code", "known_error": "In our tests on 61 crystals, our DFT code and VASP agreed within 0.05 eV on a centre and 1 point on a share nine times in ten, but another choice of orbitals often changes a share by 10 to 60% of itself, and typically moves a centre by 0.1 eV, or by 0.3 for an early metal's d and 0.7 for a metal's p."}, "notes": ["Our DFT code projects the states on free atoms' orbitals, made orthogonal by Löwdin's method, and our own script averages over energy, so counts and shares are approximate.", "A shell's centre is the mean energy of the middle 80% of its filled states, over all its element's atoms, and its marks are the means around their 10% and 90% points. Its count includes its share of the bonds, so a formally empty shell has one too.", "Energies are from the Fermi level, and states are counted down to −12 eV, or −17 for Mo 4d, Si 3p and B 2p. A shell may have gaps between its marks, so its centre is a mean and needn't be a level. Weight in a distant band can pull a mark far out, and the centre too.", "Densities of states are of both spins, and are converged to about 5%, except beside narrow peaks and in dips. Those at the Fermi level are averaged over about 0.1 eV, so beside a steep edge they take in its tail.", "The rest of the states lies in shells that aren't named, such as most elements' outer s, or in no orbital, as between the atoms. Most metals' empty p shells aren't projected on, so their neighbours' counts and shares take in part of that weight.", "The remaining notes are on the crystal's structure and ground state.", "r²SCAN can give a metal moments that are too large, or that the real one lacks, and can choose the wrong order."], "caution": "The crystal's structure or ground state is in some doubt; see the notes after the results.", "values": {"filled_shells": {"Mo 4d": {"electrons_per_atom": 5.3, "centre_eV": -3.16, "lower_mark_eV": -6.6, "upper_mark_eV": -0.8}, "Mn 3d": {"electrons_per_atom": 5.7, "centre_eV": -2.76, "lower_mark_eV": -5.2, "upper_mark_eV": -0.9}, "Si 3p": {"electrons_per_atom": 2.8, "centre_eV": -4.26, "lower_mark_eV": -6.2, "upper_mark_eV": -2.2}, "B 2p": {"electrons_per_atom": 2.5, "centre_eV": -4.43, "lower_mark_eV": -7.4, "upper_mark_eV": -2.1}}, "states_at_the_fermi_level_per_eV_per_atom": 0.53, "mean_states_per_eV_per_atom_in_ranges_from_the_fermi_level": {"−1.5 to 0 eV": 0.49, "−0.3 to 0 eV": 0.53, "0 to 0.3 eV": 0.54, "0 to 1.5 eV": 0.63}, "shares_at_the_fermi_level_percent": {"Mo 4d": 75, "Mn 3d": 15, "B 2p": 5, "Si 3p": 2, "the rest": 4}, "states_at_the_fermi_level_per_eV_per_atom_of_its_element": {"Mo 4d": 0.79, "Mn 3d": 0.61, "Si 3p": 0.091, "B 2p": 0.099}}, "structure": {"cell": {"a": 5.914, "c": 11.082}, "sites": [["Mo", "16l", 0.1688, 0.6688, 0.1364], ["Mn", "4c", 0, 0, 0], ["Si", "4a", 0, 0, 0.25], ["B", "8h", 0.3805, 0.8805, 0]], "relaxed_in": "r²SCAN", "starting_structure": "a guess, made by putting other elements into another crystal's structure, and relaxing or resizing it with learned potentials"}, "ground_state": {"method": "r²SCAN", "program": "our DFT code", "energy_above_hull_meV_per_atom": 0, "magnetic_order": "antiferromagnetic"}, "notes_on_the_results": {"notes": ["Within 1.5 eV of the Fermi level the density of states, per eV and atom and averaged over about 0.1 eV, is highest (0.78) at +1.30 eV. Within 1.5 eV of the Fermi level it is lowest (0.41) at −0.40 eV.", "The remaining notes are on the crystal's structure and ground state.", "A non-collinear magnetic order, of which none was calculated, is likely to be lower."]}, "run_times": {"this_property": ["Our DFT code, r²SCAN single point with density of states (32 atoms, 180 k-points, 800-point k-mesh for the density of states, spin-polarised): 2.1 min on 16 vCPUs (AMD EPYC)."]}}